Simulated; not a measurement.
{"series": "Tensile strength of grain boundaries of Cu (fcc) with Co", "what_changes": "the boundary, and with it the coverage", "about": "These values are gathered from the members' own records, and the series may have further members that aren't given here. A pair of members is compared in the methods that have both. The methods disagree on it if two put it in opposite orders, each by more than any stated margin, and it's otherwise too close to tell if one is within that margin. Signs are counted likewise. A percentage is null where the mean size is within the margin. Agreement between methods doesn't show that they're right.", "quantities": [{"quantity": "the ideal tensile strength, in GPa", "methods_and_checks": ["Plane-wave PAW DFT in VASP 6.6.1 (our patched build, which its runs name), at 0 K, without vibrations or spin–orbit coupling. A periodic bicrystal is stretched along its boundaries' normal, with its width held at the bulk's and no shear strain, and its atoms are relaxed at each step. The strength is the highest normal stress on that path. r²SCAN, PBEsol and RPBE each have a path of their own, on their own lattice and with their own random shaking. The cell is too small for a crack or a dislocation to start locally, so this is an ideal strength, far above a real one. In our tests, other shaking and a finer k-mesh changed 15 strengths of six boundaries by a median 2%, but one by over 10% (Cu with Bi), and moved Cu's stresses before the peak by up to 9% of its strength, and Al's by about 5%. Merely rerunning an Ir boundary that rearranges changed its strength by up to 12%. Doubling the cell's narrow side lowered the strength of Mo's Σ5 (310) by 11%, and made the Σ3 (111) of Mo and W give way sooner too, but didn't change that of NiAl's Σ5 (310). A second code, our DFT code, with the unstretched cell's height and shear relaxed, gave seven r²SCAN strengths from 5% lower to 0.5% higher. This sort passed its lab check, of the sign of a guest's effect in metals, but with no margin. By the median of two or three boundaries, r²SCAN had the right sign for 36 of 37 pairs of guest and metal that mechanical tests find embrittled, and for 4 of 6 that they find strengthened. Three of those six changes are within 2% of zero, and it wrongly has Th weaken Ir by about 30%. Two more pairs had too few values. Most of the measurements are loose, and the strengths' sizes are unchecked."], "members": [{"member": "Σ5 (210)[001] symmetric tilt boundary, at 7.0 atoms per nm²", "note": "In our wider cell the boundary hardly binds this guest, if at all, so it's unlikely to reach this coverage.", "r²SCAN": 18.2, "PBEsol": 19.2, "RPBE": 13.2}, {"member": "Σ5 (310)[001] symmetric tilt boundary, at 4.9 atoms per nm²", "note": "In r²SCAN, the boundary with Co gave no value. An electronic loop didn't converge. In RPBE, the boundary with Co has a step that didn't converge, so its highest stress is less sure. In RPBE, the boundary with Co gave way in part before its highest stress, so that is a rearranged structure's, and may depend much on the steps and the shaking.", "PBEsol": 20.6, "RPBE": 13.4}], "agreement": {"margin": 1.0, "all methods": {"on_each_member's_sign": {"agree": 2, "disagree": 0}, "on_each_pair's_order": {"agree": 0, "disagree": 0, "too_close_to_tell": 1}}, "RPBE against PBEsol": {"on_each_member's_sign": {"agree": 2, "disagree": 0}, "on_each_pair's_order": {"agree": 0, "disagree": 0, "too_close_to_tell": 1}, "mean_difference": -6.6, "mean_absolute_difference_as_percent_of_the_mean_size": 33.2, "mean_absolute_difference_in_changes_between_members_as_percent_of_their_mean_size": 85.7}}}, {"quantity": "its change from that of the clean boundary, in per cent", "methods_and_checks": ["Plane-wave PAW DFT in VASP 6.6.1 (our patched build, which its runs name), at 0 K, without vibrations or spin–orbit coupling. A periodic bicrystal is stretched along its boundaries' normal, with its width held at the bulk's and no shear strain, and its atoms are relaxed at each step. The strength is the highest normal stress on that path. r²SCAN, PBEsol and RPBE each have a path of their own, on their own lattice and with their own random shaking. The cell is too small for a crack or a dislocation to start locally, so this is an ideal strength, far above a real one. In our tests, other shaking and a finer k-mesh changed 15 strengths of six boundaries by a median 2%, but one by over 10% (Cu with Bi), and moved Cu's stresses before the peak by up to 9% of its strength, and Al's by about 5%. Merely rerunning an Ir boundary that rearranges changed its strength by up to 12%. Doubling the cell's narrow side lowered the strength of Mo's Σ5 (310) by 11%, and made the Σ3 (111) of Mo and W give way sooner too, but didn't change that of NiAl's Σ5 (310). A second code, our DFT code, with the unstretched cell's height and shear relaxed, gave seven r²SCAN strengths from 5% lower to 0.5% higher. This sort passed its lab check, of the sign of a guest's effect in metals, but with no margin. By the median of two or three boundaries, r²SCAN had the right sign for 36 of 37 pairs of guest and metal that mechanical tests find embrittled, and for 4 of 6 that they find strengthened. Three of those six changes are within 2% of zero, and it wrongly has Th weaken Ir by about 30%. Two more pairs had too few values. Most of the measurements are loose, and the strengths' sizes are unchecked."], "members": [{"member": "Σ5 (210)[001] symmetric tilt boundary, at 7.0 atoms per nm²", "note": "In our wider cell the boundary hardly binds this guest, if at all, so it's unlikely to reach this coverage.", "r²SCAN": -5.0, "PBEsol": -10.0, "RPBE": -10.9}, {"member": "Σ5 (310)[001] symmetric tilt boundary, at 4.9 atoms per nm²", "note": "In r²SCAN, the boundary with Co gave no value. An electronic loop didn't converge. In RPBE, the boundary with Co has a step that didn't converge, so its highest stress is less sure. In RPBE, the boundary with Co gave way in part before its highest stress, so that is a rearranged structure's, and may depend much on the steps and the shaking.", "PBEsol": 10.9, "RPBE": 5.3}], "agreement": {"margin": 10.0, "all methods": {"on_each_member's_sign": {"agree": 0, "disagree": 0, "too_close_to_tell": 2}, "on_each_pair's_order": {"agree": 1, "disagree": 0}}, "RPBE against PBEsol": {"on_each_member's_sign": {"agree": 0, "disagree": 0, "too_close_to_tell": 2}, "on_each_pair's_order": {"agree": 1, "disagree": 0}, "mean_difference": -3.25, "mean_absolute_difference_as_percent_of_the_mean_size": 31.1, "mean_absolute_difference_in_changes_between_members_as_percent_of_their_mean_size": 22.5}}}]}